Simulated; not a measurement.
{"property": "nucleation of a metal on a surface: a small cluster, flat against heaped", "metal": "Au", "atoms": 6, "substrate": "bare RuO₂(110)", "series": ["Au clusters on bare RuO₂(110), by the number of atoms", "Clusters of 6 atoms on bare RuO₂(110), by the metal", "Clusters of 6 Au atoms, by the substrate"], "slab": "The slab was cut from the bulk crystal, with 3 trilayers. The lowest is held at the bulk's places. Its cell has 108 atoms. This slab's lowest state is magnetic in r²SCAN+rVV10, and more weakly so in RPBE, which wasn't checked against a measurement.", "method": "Plane-wave PAW DFT, with a dipole correction, a 3×3 k-mesh and 0.15 eV of Gaussian smearing, from which the energies are extrapolated to none. PBEsol (cutoff 510 eV) chose the structures. r²SCAN+rVV10 (570 eV) and RPBE (510 eV) relaxed those again wherever they give a value, with no wider search. All are on r²SCAN+rVV10's lattice. In the DFT code each final energy had a search for lower electronic states with collinear spins, which doesn't try every magnetic order. There is no spin–orbit, zero-point or thermal term, and no vibrations were calculated. The free atom is in each method's lowest state, which needn't be the real atom's.", "search": "The learned potentials PET-MAD-S v1.6.0 and PET-OMat-S v1.0.0 (with D3) and a third one relaxed 490 random, grown and altered starts, and any that split or came within 4.3 Å of its periodic image was dropped. PBEsol at 450 eV on a 2×2 k-mesh shifted off Γ began to relax 23 of their low structures, and went on with 4, of which 2 had the full settings. A potential also chose some of the relaxations' steps, but every structure here ends on DFT's own forces (at most 0.06 eV/Å, or 0.08 in the other relaxed methods). In RPBE the lone adatom is a lower one, at another site or spin than the one that is printed, from a separate search for its diffusion in the same cell. The clusters had no such search, so that is left out of the agreement on the binding's sign.", "definitions": "A cluster is heaped if an atom sits on top of others, or stands over 1.2 Å above one and clearly further from the slab, so an upright one counts. Any other is called flat, and can be tilted, puckered or even three-dimensional. Either may be a saddle. One under which a bond of the slab has parted counts apart, as reacted. Reactions, alloying and defects weren't searched for. But for their difference, the energies are of the lower of flat and heaped, and a positive binding is a gain.", "known_errors": "This method missed our own marks against measurements. In r²SCAN+rVV10, dimers' binding on metals had a median error of 47% (0.09 eV; always guessing the measured median gives 34%), too strong in 6 of 14, with the right sign in 10 of 11 changes over 0.1 eV. Lone atoms' binding, nearly all on metals, had a median error of 26% (0.53 eV; always guessing the measured median gives 15%), too strong in 21 of 26, with the right sign in 48 of 62 changes over 0.1 eV. Whether the flat cluster of six is the lower gave the observed wetting in 50 of 59 pairs, and wrongly said 'wets' in 9 and 'does not wet' in 0, while guessing that metals alone are wetted gets 50. No nitride, silica or passivated face was among these. A search of twice the effort from another seed, on 25 random pairs of this sort, ended over 0.1 eV lower for 8 of 129 structures and as much higher for 1 (by at most 1.2 eV, or 11% of that one's binding against free atoms). It found 6 forms that the first hadn't, and missed 3. With a denser mesh (and a metal one layer thicker) or a wider sheet, the binding per atom of 12 clusters of four against free atoms moved by at most 0.09 eV (2%). Heaped less flat moved by at most 0.11 eV (10% of its mean size), but for one case whose new search missed the lowest heap, by 2.0 eV.", "doubts": ["Some of these results are doubtful; see the notes after them."], "energies_eV": {"heaped less flat, for the whole cluster (positive if flat is lower)": {"PBEsol": -0.18, "r²SCAN+rVV10": 0.01, "RPBE": -0.78}, "binding per atom, against lone adatoms": {"PBEsol": 1.06, "r²SCAN+rVV10": 1.12, "RPBE": 0.79}, "binding of the last atom, against a lone adatom": {"PBEsol": 1.07, "r²SCAN+rVV10": 1.13, "RPBE": 1.1}, "energy per atom over the bulk metal": {"PBEsol": 0.79, "r²SCAN+rVV10": 0.82, "RPBE": 0.52}, "binding per atom, against free atoms": {"PBEsol": 2.94, "r²SCAN+rVV10": 3.0, "RPBE": 1.93}, "binding against two clusters, of 4 and 2 atoms": {"PBEsol": 0.8, "r²SCAN+rVV10": 0.95, "RPBE": 0.9}, "binding against two clusters, of 3 and 3 atoms": {"PBEsol": 0.99, "r²SCAN+rVV10": 1.33, "RPBE": 0.11}}, "agreement_on_the_sign": {"heaped less flat, for the whole cluster (positive if flat is lower)": "too close to tell, as a value is within 0.05 eV of zero", "binding per atom, against lone adatoms": "all 2 methods agree"}, "structures_in_PBEsol": {"surface_cell_ang": [[11.25, 0.0], [-4.16, 10.45]], "flat": {"shape": "planar", "raised_atoms": 0, "distances_between_neighbours_ang": [2.55, 2.55, 2.55, 2.75, 2.75, 2.75, 2.75], "each_atom's_nearest_in_the_slab_ang": ["O 2.16", "O 2.16", "O 2.16", "O 2.15", "O 2.16", "O 2.15"], "heights_over_the_clean_slab's_highest_atom_but_H_ang": [1.24, 1.24, 1.24, 1.3, 1.24, 1.3], "largest_move_of_a_slab_atom_but_H_ang": 0.16, "bader_charge_e": 1.01, "atoms'_Hirshfeld_moments_muB": [0.0, 0.0, 0.0, 0.0, 0.0, 0.0], "moment_of_the_cell_muB": 2.9, "work_function_eV": 5.14, "binding_within_the_cluster_lifted_off_and_frozen_eV": 11.08, "binding_of_that_frozen_cluster_to_the_slab_eV": 6.39, "distance_to_its_periodic_image_ang": 5.4, "atoms_from_its_middle_ang": ["Au 1.56 -2.60 -0.02", "Au 3.00 -0.49 -0.02", "Au -3.00 0.49 -0.02", "Au -0.72 -1.06 0.04", "Au -1.56 2.60 -0.02", "Au 0.72 1.06 0.04"], "nearest_slab_atoms_ang": ["O 1.73 2.55 -1.13", "O -1.73 -2.55 -1.13", "O -0.82 4.26 -1.20", "O 4.26 0.81 -1.20", "O 0.83 -4.26 -1.20", "O -4.26 -0.81 -1.20", "Ru -2.57 1.74 -2.50", "Ru 2.57 -1.74 -2.50", "O 0.59 -1.87 -2.56", "O -0.59 1.87 -2.56", "O 1.96 0.15 -2.56", "O -1.96 -0.15 -2.56", "Ru 0.00 0.00 -2.59", "O -3.20 3.62 -2.40", "O -4.55 1.63 -2.40", "O 3.20 -3.62 -2.40", "O 4.55 -1.63 -2.40", "Ru 3.03 1.76 -2.40", "Ru -0.52 -3.47 -2.40", "Ru 0.52 3.47 -2.40", "Ru -3.03 -1.76 -2.40"]}, "heaped": {"shape": "three-dimensional", "raised_atoms": 2, "distances_between_neighbours_ang": [2.62, 2.62, 2.64, 2.66, 2.66, 2.66, 2.72, 2.79, 2.79, 3.03, 3.03], "each_atom's_nearest_in_the_slab_ang": ["O 4.57", "O 2.05", "O 2.08", "O 2.05", "O 2.08", "O 4.52"], "heights_over_the_clean_slab's_highest_atom_but_H_ang": [3.52, 1.4, 1.28, 1.4, 1.28, 3.12], "largest_move_of_a_slab_atom_but_H_ang": 0.24, "bader_charge_e": 0.86, "atoms'_Hirshfeld_moments_muB": [0.0, 0.0, 0.0, 0.0, 0.0, 0.0], "moment_of_the_cell_muB": 3.6, "work_function_eV": 4.82, "binding_within_the_cluster_lifted_off_and_frozen_eV": 11.4, "binding_of_that_frozen_cluster_to_the_slab_eV": 6.23, "distance_to_its_periodic_image_ang": 7.3, "atoms_from_its_middle_ang": ["Au -1.68 1.14 1.52", "Au -0.19 1.77 -0.60", "Au 0.80 -2.15 -0.72", "Au -1.71 -0.48 -0.60", "Au 2.30 0.05 -0.72", "Au 0.48 -0.33 1.12"], "nearest_slab_atoms_ang": ["O -2.64 -1.85 -1.81", "O 0.75 3.14 -1.81", "O 3.34 1.40 -1.92", "O -0.06 -3.62 -1.92", "Ru 1.64 -1.11 -3.23", "O 1.02 0.77 -3.23", "O -0.34 -1.23 -3.23", "Ru -0.94 0.64 -3.24", "O 3.62 -1.01 -3.18", "O 2.28 -2.99 -3.18", "O -1.56 2.51 -3.17", "O -2.91 0.53 -3.17", "Ru 2.09 2.38 -3.12", "Ru -1.43 -2.82 -3.12"]}}, "lone_adatom": {"binding_against_the_free_atom_eV": {"PBEsol": 1.88, "r²SCAN+rVV10": 1.88, "RPBE": 1.15}, "in_PBEsol": {"each_atom's_nearest_in_the_slab_ang": ["O 2.18"], "heights_over_the_clean_slab's_highest_atom_but_H_ang": [1.18], "largest_move_of_a_slab_atom_but_H_ang": 0.23, "bader_charge_e": 0.11, "atoms'_Hirshfeld_moments_muB": [0.0], "moment_of_the_cell_muB": 4.6, "work_function_eV": 5.28}}, "free_atom's_unpaired_electrons": {"PBEsol": 1.0, "r²SCAN+rVV10": 1.0, "RPBE": 1.0}, "bulk_metal_cohesive_energy_eV": {"PBEsol": 3.73, "r²SCAN+rVV10": 3.82, "RPBE": 2.46}, "clean_slab_in_PBEsol": {"work_function_eV": 5.39}, "other_runs": "Those of the lone adatom, the clean slab and the other references are in this pair's record of two atoms, and each smaller cluster's in its own.", "notes_on_the_results": {"doubts": ["The clean slab is magnetic in PBEsol, r²SCAN+rVV10 and RPBE, which may be an artefact, and the energies there include whatever of that magnetism the metal quenches."]}, "run_times": ["relaxations with a learned potential, and not DFT, 5 runs (114 atoms): 1 to 43 s each on one shared H100.", "search for a cluster's structures on the learned potential PET-MAD-S v1.6.0 (114 atoms): 799 s on 8 vCPUs (AMD EPYC).", "search for a cluster's structures on the learned potential PET-OMat-S v1.0.0 (114 atoms): 487 s on 8 vCPUs (AMD EPYC).", "PBEsol points of a first look at a cluster, in the DFT code, 9 runs (114 atoms): 120 to 397 s each on 16 vCPUs (AMD EPYC, AMD EPYC 9755, Intel Xeon).", "PBEsol points of a first look at a cluster (first steps chosen on PET-MAD-S v1.6.0, corrected to them), in the DFT code, 6 runs (114 atoms): 162 to 289 s each on 16 vCPUs (AMD EPYC, AMD EPYC 9755, Intel Xeon, Intel Xeon 6975P-C).", "PBEsol points of a first look at a cluster (first steps chosen on PET-OMat-S v1.0.0, corrected to them), in the DFT code, 8 runs (114 atoms): 117 to 287 s each on 16 vCPUs (AMD EPYC, AMD EPYC 9755, Intel Xeon, Intel Xeon 6975P-C).", "PBEsol points that relax a cluster, in the DFT code (114 atoms): 246 s on 16 vCPUs (AMD EPYC).", "PBEsol points that relax a cluster, with the search for lower states, in the DFT code (114 atoms): 814 s on 32 vCPUs (AMD EPYC).", "PBEsol points that relax a cluster, with the search for lower states (first steps chosen on PET-MAD-S v1.6.0, corrected to them), in the DFT code (114 atoms): 901 s on 32 vCPUs (AMD EPYC).", "r²SCAN+rVV10 points that relax a cluster, with the search for lower states, in the DFT code (114 atoms): 637 s on 32 vCPUs (AMD EPYC).", "RPBE points that relax a cluster, with the search for lower states, in the DFT code (114 atoms): 2,584 s on 32 vCPUs (Intel Xeon).", "PBEsol single points of a cluster lifted off its slab, with the search for lower states, in the DFT code, 2 runs (6 atoms): 41 to 181 s each on 8 vCPUs (AMD EPYC, Intel Xeon).", "r²SCAN+rVV10 points that relax a cluster, with the search for lower states (first steps chosen on PET-MAD-S v1.6.0, corrected to them), in the DFT code (114 atoms): 645 s on 32 vCPUs (AMD EPYC).", "RPBE points that relax a cluster, with the search for lower states (first steps chosen on PET-MAD-S v1.6.0, corrected to them), in the DFT code (114 atoms): 581 s on 32 vCPUs (AMD EPYC)."]}